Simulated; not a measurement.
{"series": "Adsorption of water and the alcohols, ROH, on Mo(110), with half a layer of O in threefold hollows (2×1)", "what_changes": "the group R", "about": "These values are gathered from the members' own records, and the series may have further members that aren't given here. A pair of members is compared in the methods that have both. The methods disagree on it if two put it in opposite orders, each by more than any stated margin, and it's otherwise too close to tell if one is within that margin. Signs are counted likewise. A percentage is null where the mean size is within the margin. Agreement between methods doesn't show that they're right.", "quantities": [{"quantity": "adsorption energy, in eV", "methods_and_checks": ["Plane-wave PAW DFT, with one adsorbate in a periodic slab's cell. A learned potential proposed the poses, r²SCAN+rVV10 relaxed the best, and the other functionals took its lowest structure, which they relaxed again on metals and left as it was elsewhere, so another form may be lower in them. Each value is for the lowest structure found in which the adsorbate stays whole, counted from the clean slab and the free adsorbate, and is negative for binding. A member that reacted in every start, or in effect in its lowest structure, is missing. Reactions weren't searched for and no barrier was calculated, so a member with no remark on a lower product may be only metastable too. Members can also differ in their cell, as each one's coverage shows, and unlike surfaces in their slab's thickness and in how fully they're ended."], "members": [{"member": "H2O", "note": "0.9 per nm²; O bonded to the surface's Mo at 2.32 Å; its class is unchecked against measurements", "r²SCAN+rVV10": -0.78, "rev-vdW-DF2": -0.67, "vdW-DF2": -0.55, "RPBE": -0.23}, {"member": "MeOH", "note": "0.9 per nm²; O bonded to the surface's Mo at 2.40 Å; its class is unchecked against measurements", "r²SCAN+rVV10": -1.02, "rev-vdW-DF2": -0.86, "vdW-DF2": -0.69, "RPBE": -0.21}, {"member": "EtOH", "note": "0.9 per nm²; O bonded to the surface's Mo at 2.37 Å; its class is unchecked against measurements", "r²SCAN+rVV10": -1.12, "rev-vdW-DF2": -0.96, "vdW-DF2": -0.77}, {"member": "iPrOH", "note": "0.9 per nm²; O bonded to the surface's Mo at 2.35 Å; its class is unchecked against measurements", "r²SCAN+rVV10": -1.21, "rev-vdW-DF2": -1.04, "vdW-DF2": -0.86}, {"member": "BuOH", "note": "0.9 per nm²; O bonded to the surface's Mo at 2.36 Å; its class is unchecked against measurements", "r²SCAN+rVV10": -1.26, "rev-vdW-DF2": -1.07, "vdW-DF2": -0.92}], "agreement": {"margin": 0.05, "all methods": {"on_each_member's_sign": {"agree": 5, "disagree": 0}, "on_each_pair's_order": {"agree": 8, "disagree": 0, "too_close_to_tell": 2}}, "rev-vdW-DF2 against r²SCAN+rVV10": {"on_each_member's_sign": {"agree": 5, "disagree": 0}, "on_each_pair's_order": {"agree": 9, "disagree": 0, "too_close_to_tell": 1}, "mean_difference": 0.158, "mean_absolute_difference_as_percent_of_the_mean_size": 14.7, "mean_absolute_difference_in_changes_between_members_as_percent_of_their_mean_size": 14.8}, "vdW-DF2 against r²SCAN+rVV10": {"on_each_member's_sign": {"agree": 5, "disagree": 0}, "on_each_pair's_order": {"agree": 9, "disagree": 0, "too_close_to_tell": 1}, "mean_difference": 0.32, "mean_absolute_difference_as_percent_of_the_mean_size": 29.7, "mean_absolute_difference_in_changes_between_members_as_percent_of_their_mean_size": 22.6}, "RPBE against r²SCAN+rVV10": {"on_each_member's_sign": {"agree": 2, "disagree": 0}, "on_each_pair's_order": {"agree": 0, "disagree": 0, "too_close_to_tell": 1}, "mean_difference": 0.68, "mean_absolute_difference_as_percent_of_the_mean_size": 75.6, "mean_absolute_difference_in_changes_between_members_as_percent_of_their_mean_size": 108.3}}}]}